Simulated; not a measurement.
{"film": "amorphous In–La oxide (In:La = 5:1)", "atoms_in_a_cell": {"In": 50, "La": 10, "O": 90}, "method": "Plane-wave PAW calculations in our DFT code, on periodic amorphous cells of 52 to 72 metal atoms, which a learned potential quenched and r²SCAN relaxed. The other methods are single points there, and the nuclei are at rest. DD-PBE0 has 1/ε∞ of exact exchange, and HISS is a double range-separated hybrid. DD-RSH-CAM has Thomas and Fermi's range here, counting any filled outer d shells, which isn't fitted to ε(q) as the published method's is. In the gaps that share is 0.245 and that range 1.25 Å⁻¹, while for ε∞ DD-PBE0's share is 1.11 over r²SCAN's ε∞ of the cell. The structures are from the one k-point (¼, ¼, ¼), and the levels and masses from a 2×2×2 mesh that includes Γ. Permittivities are by perturbation theory, with the field on a shifted 2×2×2 mesh in r²SCAN, and at that one k-point in DD-PBE0, which lowered a hybrid's ε∞ by 1% in a cell of InGaZnO₄. The middle of the smooth cutoff is at 540 eV, or 510 in the hybrids and 570 in TASK, and the ageing's trials were at 330.", "film's_making": "The film is modelled by 6 cubic and periodic cells of 150 atoms, with no surface and no hydrogen of their own. They're fully oxidised (In at +3, La at +3), so no cation dopes them, and they have no carriers. A learned potential cooled each from a melt, at 30 K/ps from 1,900 to 700 K, at no pressure. Its cations began mixed at random, and cells so small can't show whether they would separate. r²SCAN relaxed the cells to zero pressure, though a cube keeps a shear stress, mostly of 1 to 2 GPa, and aged them: it put a vacancy (neutral, and +2) or a proton at each O, or a hydride beside each metal atom, relaxed, undid that and relaxed again, and kept forms that were over 0.04 eV lower with no O–O or metal–metal bond. A wider search can still find lower ones. A sputtered or ALD film isn't made so, and its structure may differ.", "definitions": "The gap is from the highest filled level to the lowest empty one. The former is a localised tail state, so it isn't a Tauc gap. An edge's zero is the electrostatic potential within 0.5 Å of the O nuclei, less the free atom's, as a mean. It depends on the PAW datasets, so only changes between films in one method mean anything. Those aren't band offsets, since the zero moves with O's neighbours, as a core level does. The mass is the mean of three at the conduction band's minimum, with no carriers. The ions' part is harmonic and at fixed strain, and one soft mode can raise it greatly, so a film's is its cells' median. A metal atom is bonded to each O within 2.65 Å for In and 3.2 Å for La. The number of atoms that a state is spread over is the inverse of the sum of their shares' squares. Bragg strength is the mean of the three largest |⟨exp(ik·r)⟩|², and crystal-like atoms are counted by Steinhardt's q₆, each for the more ordered of the cations and the anions. A cell that passed 0.35 or 25% was dropped.", "known_errors": "The following tests are of the same methods in amorphous In–Ga–Zn oxides, and not in this film. In one cell of InGaZnO₄, Γ alone gave gaps within 0.05 eV (1.1%) of this mesh's in r²SCAN, TASK, HSE06, PBE0, DD-RSH-CAM and G₀W₀, and finer meshes raised r²SCAN's ε∞ by 0.4%. G₀W₀'s gap there, at Γ, was 21% wider from HSE06 than from r²SCAN. Before any ageing, eight cells of InGaZnO₄ that were three times as large had mean gaps at Γ 11 ± 4% narrower in r²SCAN and 7 ± 2% in HSE06 than eight of 168 atoms (with standard errors). So the gap isn't converged in size, probably since a larger cell holds a deeper tail state. In r²SCAN those cells were 1.3 ± 0.8% denser, and their mean bonds 0.1 to 0.2% longer. For ten cells drawn at random across the films, r²SCAN in VASP (at 600 eV, with its own PAW datasets) gave gaps at Γ 1.2 to 2.7% narrower than our DFT code's, and pressures of 0.8 to 1.1 GPa, which our DFT code's stiffnesses turn into 0.8 to 1.2% more volume. With harder datasets, at 750 eV and Γ alone, one of them had −0.6 GPa.", "lab_check": "Measured amorphous oxides with Sn, Si or Mg were compared with the nearest of our films, or with a mean of two. Films with W, Al, Hf or any other added cation weren't checked, nor were any masses, edges or permittivities. Four densities, of In–Si and In–Sn oxides, were 7.2% off in r²SCAN (root mean square), and their changes by 60% of the measured ones, which misses our bars of 5 and 50%. In–Si's three were 5 to 9% too high and In–Sn's 4% too low, but they were measured in different ways. With no bar set, ours were 16 and 21% denser than an ALD Sn–Zn oxide and SnO₂ from solution. The peaks of nine In–O, Sn–O and Zn–O bond lengths were 0.8% off (root mean square), within our bar of 2%. Against six measured gaps of oxides with Sn or Mg, HSE06's were 17 to 45% too narrow (31% on average), which misses our bar of 15%, r²SCAN's 63% and TASK's 36%, while DD-RSH-CAM's were on average 18% too wide. HISS's and DD-PBE0's were 12 and 15% off, either way (root mean squares). No method gave the changes from film to film better than guessing none, though the papers' ways of reading a gap differ by about as much as their films do. A measured gap is an extrapolated onset, which leaves out the tail states that set these.", "cell": 2, "structure_in_r²SCAN": {"cube's_side_Å": 12.7897, "positions_Å": ["In 0.273 8.152 11.082", "In 11.717 11.045 12.066", "In 10.094 5.929 11.038", "In 10.790 2.330 11.139", "In 11.359 5.194 5.123", "In 8.079 0.209 3.187", "In 1.550 0.539 5.436", "In 6.010 9.628 12.227", "In 5.513 3.739 8.696", "In 6.086 1.545 0.639", "In 8.934 0.063 12.262", "In 12.281 5.920 8.624", "In 2.695 4.725 9.166", "In 3.607 0.502 7.712", "In 8.092 5.888 4.345", "In 6.464 3.293 3.317", "In 12.478 3.062 2.925", "In 9.702 0.745 8.414", "In 7.728 3.317 11.062", "In 9.531 8.575 4.246", "In 4.124 3.433 5.737", "In 3.149 8.053 9.779", "In 11.531 9.999 8.738", "In 4.650 0.130 3.971", "In 4.813 4.381 12.416", "In 3.250 1.847 11.064", "In 12.458 2.917 7.207", "In 9.439 10.149 1.364", "In 6.311 6.455 10.474", "In 9.820 2.335 4.787", "In 0.233 0.412 9.054", "In 9.131 3.570 1.379", "In 7.042 1.296 6.496", "In 9.019 9.194 10.791", "In 9.812 7.643 7.377", "In 5.407 9.871 9.152", "In 1.836 10.290 7.489", "In 11.017 6.571 1.736", "In 0.649 1.345 12.749", "In 3.269 2.498 2.255", "In 12.476 8.311 5.691", "In 10.992 0.383 1.993", "In 2.874 9.119 4.153", "In 4.634 6.248 3.711", "In 1.291 5.841 3.182", "In 8.412 10.682 7.453", "In 3.918 11.963 0.592", "In 12.703 9.207 1.863", "In 4.813 10.844 6.414", "In 1.164 12.043 2.506", "La 6.411 9.563 3.122", "La 1.205 4.843 12.490", "La 8.861 4.371 7.832", "La 6.188 7.275 6.840", "La 11.152 11.395 5.342", "La 6.254 0.387 10.031", "La 2.496 6.484 6.399", "La 7.530 6.740 0.889", "La 2.107 11.208 10.898", "La 3.516 7.768 0.668", "O 1.736 9.991 2.614", "O 9.909 5.405 0.359", "O 8.418 7.264 11.280", "O 8.803 10.300 3.330", "O 2.044 6.657 8.708", "O 7.375 7.924 4.599", "O 10.106 6.242 8.946", "O 11.713 9.282 3.967", "O 9.272 6.998 2.844", "O 7.674 1.844 4.575", "O 5.614 7.522 12.184", "O 0.142 1.197 2.036", "O 9.145 0.861 10.377", "O 3.141 4.947 4.564", "O 8.984 2.368 12.487", "O 6.527 9.750 7.196", "O 4.254 1.914 9.169", "O 0.551 9.726 12.479", "O 0.354 7.014 1.545", "O 10.038 0.317 4.063", "O 12.312 11.518 10.068", "O 9.385 4.370 4.997", "O 5.278 0.129 6.019", "O 11.210 9.064 10.645", "O 5.002 11.859 8.543", "O 6.853 12.720 12.302", "O 5.930 2.988 6.769", "O 10.822 8.589 1.052", "O 1.326 0.866 10.821", "O 2.818 7.311 3.018", "O 7.776 4.745 2.414", "O 11.489 1.897 9.108", "O 5.565 7.332 2.205", "O 9.622 3.980 10.336", "O 9.141 12.344 1.483", "O 2.037 12.146 8.709", "O 1.833 12.214 0.507", "O 7.051 10.182 10.504", "O 7.575 1.964 1.996", "O 4.622 4.962 10.321", "O 6.418 11.930 3.480", "O 5.575 2.481 11.624", "O 7.726 12.641 7.883", "O 10.466 2.485 2.534", "O 4.454 10.428 4.353", "O 7.203 2.542 9.227", "O 11.980 2.978 5.011", "O 3.340 5.482 0.545", "O 9.248 2.056 6.863", "O 0.899 4.377 8.057", "O 2.798 11.779 6.218", "O 1.531 3.883 2.368", "O 3.983 4.783 7.463", "O 4.092 9.706 10.908", "O 0.491 6.281 5.122", "O 5.122 3.395 1.513", "O 0.193 12.237 4.332", "O 11.298 0.437 12.449", "O 9.306 9.267 8.729", "O 12.310 3.121 12.354", "O 10.646 7.148 5.438", "O 4.659 2.353 3.981", "O 9.607 9.555 6.127", "O 11.866 5.100 3.031", "O 6.892 4.968 12.065", "O 4.085 12.681 11.429", "O 1.377 9.325 9.529", "O 6.931 5.385 8.791", "O 11.230 4.612 7.184", "O 11.990 7.853 7.765", "O 2.740 1.971 6.428", "O 1.735 8.759 5.832", "O 2.544 2.350 0.273", "O 5.249 7.725 9.152", "O 11.848 11.232 1.577", "O 4.713 10.119 1.015", "O 7.565 9.224 0.867", "O 8.280 6.369 6.625", "O 4.612 0.640 1.800", "O 2.139 7.276 11.543", "O 6.113 5.020 4.592", "O 4.391 7.562 5.367", "O 0.080 0.903 6.977", "O 10.354 11.697 7.730", "O 12.604 10.338 6.956", "O 12.262 6.145 10.826", "O 9.601 10.790 12.070", "O 2.597 0.605 3.514", "O 2.216 3.696 10.819", "O 3.747 9.447 7.755"], "greatest_shear_stress_from_being_held_cubic_GPa": 0.8}, "network_in_r²SCAN": {"percent_of_atoms_by_their_number_of_bonds": {"In": {"4": 2, "5": 44, "6": 54}, "La": {"6": 20, "7": 30, "8": 40, "9": 10}, "O": {"3": 14, "4": 82, "5": 3}}, "bonds'_quartiles_Å": {"In–O": [2.115, 2.156, 2.223], "La–O": [2.413, 2.523, 2.66]}, "percent_of_linked_polyhedra_that_share": {"a corner": 63, "an edge": 34, "a face": 3}, "radius_of_a_cell's_widest_void_to_the_nuclei_Å": 2.4, "Bragg_strength": 0.23, "percent_of_crystal-like_atoms": 8, "mean_Bader_charges_e": {"In": 1.91, "La": 2.18, "O": -1.3}}, "edge_states_in_HSE06": {"highest_filled": {"atoms_that_it_is_spread_over": 8, "percent_on": {"In": 4, "La": 3, "O": 93}}, "lowest_empty": {"atoms_that_it_is_spread_over": 134, "percent_on": {"In": 41, "La": 3, "O": 57}}}, "warnings_on_these_values": ["permittivities: soft_polar_mode", "DD-PBE0's ε∞: coarse_field_mesh"], "values": {"gap, in eV": {"r²SCAN": 1.58, "TASK": 2.46, "HSE06": 2.49, "HISS": 3.33, "DD-PBE0": 3.14, "DD-RSH-CAM": 3.83}, "valence edge against a reference at the O atoms, in eV": {"r²SCAN": -10.59, "TASK": -11.14, "HSE06": -11.28, "HISS": -12.31, "DD-PBE0": -11.66, "DD-RSH-CAM": -12.4}, "conduction edge against a reference at the O atoms, in eV": {"r²SCAN": -9.02, "TASK": -8.68, "HSE06": -8.79, "HISS": -8.97, "DD-PBE0": -8.52, "DD-RSH-CAM": -8.57}, "electron's effective mass, in m₀": {"r²SCAN": 0.263, "TASK": 0.309, "HSE06": 0.272}, "optical permittivity ε∞": {"r²SCAN": 4.45, "DD-PBE0": 4.07}, "ions' part of the static permittivity": {"r²SCAN": 12.4}, "density, in g/cm³": {"r²SCAN": 6.8}, "mean In–O bond, in Å": {"r²SCAN": 2.183}, "mean La–O bond, in Å": {"r²SCAN": 2.57}, "mean number of bonds of In": {"r²SCAN": 5.52}, "mean number of bonds of La": {"r²SCAN": 7.4}, "mean number of bonds of O": {"r²SCAN": 3.89}}, "ageing_in_r²SCAN": {"trials": 330, "distinct_lower_forms_found,_summed_over_their_rounds": 0, "lower_forms_taken": 0, "each_cell's_fall_in_energy_eV": [0.0], "like_trials_afterwards_at_random_sites": 24, "falls_of_over_0.04_eV_in_those": []}, "note_on_the_runs": "A run of the ageing, or of its test, holds up to about 50 relaxations, of which only the longest gives the steps and atoms below. A figure in a warning there is one run's.", "run_times": ["anneals by molecular dynamics, and relaxations with a learned potential, and not DFT, 3 runs (150 atoms): 43 to 339 s each on one shared H100.", "r²SCAN relaxation of the atoms and the volume, in our DFT code (150 atoms): 56 s on 16 vCPUs (AMD EPYC).", "rough r²SCAN relaxations that age the cell, in our DFT code, 110 runs (149 to 151 atoms): 192 to 1,133 s each on 8 vCPUs (AMD EPYC, Intel Xeon).", "permittivities by perturbation theory, in r²SCAN and then DD-PBE0, in our DFT code (150 atoms): 76 s on one H100.", "single points in r²SCAN, TASK, HSE06, HISS, DD-PBE0, DD-RSH-CAM, with the search for lower states, in our DFT code (150 atoms): 5,043 s on 32 vCPUs (Intel Xeon).", "effective masses by perturbation theory, in r²SCAN, TASK and HSE06, in our DFT code (150 atoms): 730 s on 32 vCPUs (Intel Xeon).", "r²SCAN relaxations that test the cell's ageing, in our DFT code (149 atoms): 1,459 s on 16 vCPUs (AMD EPYC)."]}